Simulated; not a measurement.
{"material": "Pm-3m BaSnO₃(110) on Pca2₁ HfO₂(110)", "family": "junctions of semiconductors and insulators", "design": {"substrate": "HfO2 Pca2_1", "film": "BaSnO3", "fit": 1}, "method": "One abrupt interface between two stoichiometric slabs in vacuum, at 0 K, with the film strained to the substrate. Indices are on the axes of each space group's standard setting. Each crystal was relaxed beforehand in r²SCAN+rVV10 in VASP. The learned potential PET-MAD ranked its faces and endings, and with D3 chose the arrangement, and but for magnetic metals and some other magnets set the film's thinning and inner displacements and each slab's far face, which DFT holds as they are. r²SCAN+rVV10 in our DFT code (PAW, 480 eV, dipole correction) relaxed up to 6 Å on each side of the interface, and the same atoms of each slab alone, for up to three pairs of endings. The values are those of the pair with the highest work of separation less the cost of its two cuts, which is the potential's less what the bare slabs gain in DFT. Band edges are those of the unstrained bulk crystals in HSE06, plus any spin–orbit shift from r²SCAN in VASP, lined up by the atoms' potentials in each slab's middle, and followed to the interface along any field there.", "check_against_measurements": {"summary": "The valence offsets were compared with published measurements on 103 pairs, whatever face was measured, and the conduction offsets on 40, many of them derived from measured gaps. They were 0.91 and 0.93 eV off (root mean square). Half of the valence offsets were within 0.38 eV, but 19 missed by over 1 eV, and the worst by 3.9 eV. Sorted afterwards, those with a face that is said to be made neutral by a partly filled plane, or with a warning of a field, did no better than predicting no change, and those with a gap of over 6 eV were about 1.2 eV off. The work and the dipole are unchecked. About a fifth of the library was added after this comparison: most of its magnets, ordered alloys and semimetals, every crystal of over 24 atoms, and those with Pr, Nd or a noble gas.", "properties": {"valence offset": {"bar": "missed, with a mean error in a change of 0.92 eV, against a bar of 0.35 and 1.76 for predicting no change", "least_change_taken_as_resolved": "0.95 eV"}, "conduction offset": {"bar": "missed, with a mean error in a change of 0.70 eV, against a bar of 0.35 and 1.42 for predicting no change", "least_change_taken_as_resolved": "0.95 eV"}}}, "warnings": ["Nothing tests how far the two crystals would react in time, or whether this interface could be grown. Other faces, endings or oxygen contents can give very different values."], "caution": "Some of these results are doubtful; see the notes after them.", "substrate": {"formula": "HfO2", "space_group": "Pca2_1", "lattice_lengths_A": [5.223, 5.015, 5.037], "face": "(110)", "cells_in_the_ending": 1, "outer_planes_before_relaxing": "HfO₃, Hf at 0.4 Å, O at 0.9 Å, O at 1.3 Å", "on_the_relaxed_bare_face": "each element's outermost atom lies at a depth of 0.0 Å for O and 0.4 Å for Hf", "hse06_gap_eV": 6.04, "r2scan_rvv10_gap_without_spin_orbit_coupling_eV": 4.95, "spin_orbit_coupling_included": true, "bare_ionisation_energy_eV": 7.11, "bare_electron_affinity_eV": 1.07}, "film": {"formula": "BaSnO3", "space_group": "Pm-3m", "lattice_lengths_A": [4.123, 4.123, 4.123], "face": "(110)", "cells_in_the_ending": 1, "outer_planes_before_relaxing": "O, BaSnO at 1.5 Å, O₂ at 2.9 Å (the cut goes through a plane of O₂, and leaves it partly filled, with O)", "on_the_relaxed_bare_face": "each element's outermost atom lies at a depth of 0.0 Å for O, 1.0 Å for Ba and 1.2 Å for Sn", "note": "The lattice lengths are the unstrained crystal's, and the bare levels the strained film's.", "hse06_gap_eV": 2.58, "r2scan_rvv10_gap_without_spin_orbit_coupling_eV": 1.63, "spin_orbit_coupling_included": true, "bare_ionisation_energy_eV": 7.58, "bare_electron_affinity_eV": 5.0}, "fit": "3 cells of BaSnO₃(110) on 2 of HfO₂(110), with [1-11] along [1-10], in 72.9 Å² and 225 atoms; the film is strained by +1.4% and −0.2% in the plane and −0.2% along its normal", "values": {"valence_offset_eV": 0.49, "conduction_offset_eV": -2.96, "work_of_separation_J_per_m2": 2.17, "shortest_distance_across_A": 1.95, "interface_dipole_eV": 0.96, "alignment": "straddling (type I), with the lower conduction edge in BaSnO₃ and the higher valence edge in BaSnO₃"}, "standard_errors": {}, "definitions": {"valence_offset_eV": "The film's valence edge less the substrate's.", "conduction_offset_eV": "The film's conduction edge less the substrate's.", "work_of_separation_J_per_m2": "The energy to part the interface into two relaxed slabs, with the film still strained.", "shortest_distance_across_A": "The shortest distance between an atom of the substrate and one of the film.", "interface_dipole_eV": "How far joining raises the film's levels against the substrate's, from where a common vacuum level puts them."}, "search": ["the learned potential PET-MAD, with D3's dispersion, relaxed 64 placings of 2 pairs of endings, and has a work of separation of 2.17 J/m² for this one", "HfO₂ ends, before relaxing and in one cell of its face, in HfO₃, Hf at 0.4 Å, O at 0.9 Å, O at 1.3 Å", "BaSnO₃ ends, before relaxing and in one cell of its face, in O, BaSnO at 1.5 Å, O₂ at 2.9 Å (the cut goes through a plane of O₂, and leaves it partly filled, with O)"], "other_endings": ["in the same DFT with HfO₂ ending in O, Hf₂O at 0.6 Å, O₂ at 0.9 Å, HfO₃ at 2.4 Å, which ranks 0.19 J/m² behind: valence offset −0.13 eV, conduction offset −3.59 eV, dipole +0.27 eV and work of separation 2.12 J/m², with a bare ionisation energy of 7.18 eV for HfO₂ and O–Hf nearest across (its joined cell's furthest atom, of O, moved 2.31 Å; less sure, for a rearranged joined cell and the start of a reaction or of mixing)"], "bonding": "shortest distance across 1.95 Å (O–Hf, the film's atom first); contacts within 1.17 times their covalent radii and 0.7 Å of both atoms' shortest: O–Hf 4.1 per nm² at 1.95–1.98 Å, Sn–O 2.7 per nm² at 2.02–2.26 Å, Ba–O 4.1 per nm² at 2.75–3.10 Å, Ba–Hf 1.4 per nm² at 3.43 Å", "structure": {"cell_A": [[0.0, 7.24, 0.0], [-10.074, 0.0, 0.0], [0.0, 0.0, 51.2]], "symbols": "O O O Hf Hf O O Hf Hf O O O O O O Hf Hf O O Hf Hf O O O O O O Hf Hf O O Hf Hf O O O O O O Hf Hf O O Hf Hf O O O O O O Hf Hf O O Hf Hf O O O O O O Hf Hf O O Hf Hf O O O O O O Hf Hf O O Hf Hf O O O O O O Hf Hf O O Hf Hf O O O O O O Hf Hf O O Hf Hf O O O O O O Hf Hf O O Hf Hf O O O O Ba Sn O O O Ba Sn O O O Ba Sn O O O Ba Sn O O O Ba Sn O O O Ba Sn O O O Ba Sn O O O Ba Sn O O O Ba Sn O O O Ba Sn O O O Ba Sn O O O Ba Sn O O O Ba Sn O O O Ba Sn O O O Ba Sn O O O Ba Sn O O O Ba Sn O O O Ba Sn O O O Ba Sn O O O Ba Sn O O O Ba Sn O O", "substrate_atoms": 120, "positions_from_the_learned_potential_A": [[-3.82, 3.31, 6.57], [-1.64, 0.47, 6.6], [-1.22, 3.24, 6.75], [-5.0, 4.9, 7.02], [-5.1, 1.58, 7.05], [-4.19, 6.81, 7.1], [-1.77, 5.32, 7.91], [-2.51, 3.36, 8.33], [-2.5, 7.16, 8.35], [-3.76, 1.67, 8.67], [-4.29, 4.51, 8.78], [-1.22, 1.63, 8.78], [-3.78, 6.79, 10.15], [-1.81, 3.94, 10.2], [-1.26, 6.7, 10.29], [-5.02, 1.24, 10.46], [-5.06, 5.04, 10.61], [-4.33, 3.07, 11.06], [-1.82, 1.58, 11.5], [-2.52, 6.87, 12.01], [-2.52, 3.38, 12.14], [-3.78, 5.2, 12.28], [-4.34, 0.69, 12.36], [-1.26, 5.09, 12.39], [-3.78, 3.04, 13.8], [-1.82, 0.19, 13.83], [-1.26, 2.92, 13.91], [-5.03, 4.74, 14.05], [-5.03, 1.25, 14.18], [-4.34, 6.54, 14.69], [-1.82, 5.05, 15.12], [-2.52, 3.11, 15.63], [-2.52, 6.85, 15.75], [-3.78, 1.43, 15.9], [-4.34, 4.16, 15.97], [-1.26, 1.32, 16.01], [-3.78, 6.51, 17.41], [-1.82, 3.67, 17.45], [-1.26, 6.39, 17.53], [-5.03, 0.98, 17.67], [-5.03, 4.72, 17.8], [-4.33, 2.79, 18.33], [-1.73, 1.33, 18.86], [-2.51, 6.62, 19.31], [-2.58, 3.11, 19.45], [-3.8, 4.98, 19.48], [-4.19, 0.57, 19.69], [-1.28, 4.72, 19.67], [-3.87, 3.16, 21.35], [-1.72, 7.08, 21.17], [-1.33, 2.54, 21.38], [-5.24, 4.69, 21.25], [-4.98, 0.97, 21.63], [-4.24, 6.25, 21.95], [-1.59, 4.8, 22.43], [-2.53, 3.1, 23.0], [-2.45, 6.49, 23.08], [-3.42, 1.18, 23.04], [-3.45, 5.0, 24.22], [-1.07, 7.22, 24.33], [-8.86, 3.31, 6.57], [-6.67, 0.47, 6.6], [-6.25, 3.24, 6.75], [-10.04, 4.9, 7.02], [-0.06, 1.58, 7.05], [-9.23, 6.81, 7.1], [-6.81, 5.32, 7.91], [-7.55, 3.36, 8.33], [-7.53, 7.16, 8.35], [-8.8, 1.67, 8.67], [-9.32, 4.51, 8.78], [-6.26, 1.63, 8.78], [-8.82, 6.79, 10.15], [-6.85, 3.94, 10.2], [-6.3, 6.7, 10.29], [-10.05, 1.24, 10.46], [-0.02, 5.04, 10.61], [-9.37, 3.07, 11.06], [-6.86, 1.58, 11.5], [-7.55, 6.87, 12.01], [-7.55, 3.38, 12.14], [-8.81, 5.2, 12.28], [-9.38, 0.69, 12.36], [-6.29, 5.09, 12.39], [-8.81, 3.04, 13.8], [-6.86, 0.19, 13.83], [-6.29, 2.92, 13.91], [-10.07, 4.74, 14.05], [-10.07, 1.25, 14.18], [-9.38, 6.54, 14.69], [-6.86, 5.05, 15.12], [-7.55, 3.11, 15.63], [-7.55, 6.85, 15.75], [-8.81, 1.43, 15.9], [-9.38, 4.16, 15.97], [-6.29, 1.32, 16.01], [-8.81, 6.51, 17.41], [-6.86, 3.67, 17.45], [-6.29, 6.39, 17.53], [-10.07, 0.98, 17.67], [-10.07, 4.72, 17.8], [-9.34, 2.76, 18.23], [-6.82, 1.25, 18.74], [-7.55, 6.55, 19.24], [-7.56, 3.03, 19.34], [-8.8, 4.88, 19.46], [-9.3, 0.41, 19.55], [-6.32, 4.74, 19.57], [-8.85, 2.68, 20.88], [-6.61, 6.92, 21.01], [-6.3, 2.61, 21.15], [-10.0, 4.38, 21.34], [-10.04, 0.93, 21.33], [-9.24, 6.21, 21.72], [-6.65, 4.76, 22.68], [-7.59, 2.76, 22.86], [-7.67, 6.6, 22.95], [-8.83, 1.1, 22.94], [-9.29, 3.75, 23.11], [-6.26, 0.86, 23.31], [-2.08, 2.99, 44.63], [-3.05, 0.78, 43.62], [-2.94, 4.22, 43.38], [-1.47, 5.71, 43.47], [-3.9, 5.6, 42.19], [-2.22, 3.17, 41.82], [-1.32, 5.49, 40.51], [-4.66, 6.68, 40.56], [-2.97, 0.63, 40.56], [-2.14, 3.06, 39.09], [-3.82, 5.47, 39.09], [-2.98, 0.64, 37.64], [-2.98, 4.26, 37.64], [-1.3, 5.47, 37.64], [-3.82, 5.47, 36.19], [-2.14, 3.06, 36.19], [-1.3, 5.47, 34.73], [-4.66, 6.68, 34.73], [-2.98, 0.64, 34.73], [-2.14, 3.06, 33.28], [-3.82, 5.47, 33.28], [-2.98, 0.64, 31.82], [-2.98, 4.26, 31.82], [-1.3, 5.47, 31.82], [-3.82, 5.47, 30.37], [-2.14, 3.06, 30.37], [-1.28, 5.45, 28.92], [-4.65, 6.66, 28.92], [-2.99, 0.62, 28.91], [-2.24, 3.04, 27.59], [-3.84, 5.49, 27.36], [-2.98, 0.74, 26.13], [-2.9, 4.21, 26.05], [-1.18, 5.3, 26.23], [-1.94, 2.83, 24.84], [-5.43, 0.58, 44.63], [-6.41, 5.61, 43.62], [-6.3, 1.8, 43.38], [-4.83, 3.3, 43.47], [-7.26, 3.19, 42.19], [-5.57, 0.76, 41.82], [-4.68, 3.08, 40.51], [-8.02, 4.27, 40.56], [-6.32, 5.46, 40.56], [-5.5, 0.64, 39.09], [-7.17, 3.06, 39.09], [-6.33, 5.47, 37.64], [-6.33, 1.85, 37.64], [-4.66, 3.06, 37.64], [-7.17, 3.06, 36.19], [-5.5, 0.64, 36.19], [-4.66, 3.06, 34.73], [-8.01, 4.26, 34.73], [-6.33, 5.47, 34.73], [-5.5, 0.64, 33.28], [-7.17, 3.06, 33.28], [-6.33, 5.47, 31.82], [-6.33, 1.85, 31.82], [-4.66, 3.06, 31.82], [-7.17, 3.06, 30.37], [-5.5, 0.64, 30.37], [-4.64, 3.07, 28.98], [-8.02, 4.28, 28.93], [-6.32, 5.49, 28.93], [-5.5, 0.51, 27.29], [-7.06, 3.11, 27.57], [-6.29, 5.32, 26.05], [-6.4, 1.89, 26.13], [-4.62, 2.94, 26.04], [-7.14, 3.09, 24.76], [-8.79, 5.41, 44.63], [-9.77, 3.2, 43.62], [-9.66, 6.63, 43.38], [-8.18, 0.88, 43.47], [-0.55, 0.77, 42.19], [-8.93, 5.59, 41.82], [-8.03, 0.67, 40.51], [-1.3, 1.86, 40.56], [-9.68, 3.04, 40.56], [-8.85, 5.47, 39.09], [-0.46, 0.64, 39.09], [-9.69, 3.06, 37.64], [-9.69, 6.68, 37.64], [-8.01, 0.64, 37.64], [-0.46, 0.64, 36.19], [-8.85, 5.47, 36.19], [-8.01, 0.64, 34.73], [-1.3, 1.85, 34.73], [-9.69, 3.06, 34.73], [-8.85, 5.47, 33.28], [-0.46, 0.64, 33.28], [-9.69, 3.06, 31.82], [-9.69, 6.68, 31.82], [-8.01, 0.64, 31.82], [-0.46, 0.64, 30.37], [-8.85, 5.47, 30.37], [-8.05, 0.63, 28.91], [-1.29, 1.85, 28.92], [-9.68, 3.05, 28.88], [-8.77, 5.5, 27.42], [-0.56, 0.67, 27.35], [-9.62, 3.17, 25.85], [-9.75, 6.7, 25.93], [-8.15, 0.84, 26.18], [-8.43, 5.9, 24.63]], "relaxed_positions_A": [[-3.82, 3.31, 6.57], [-1.64, 0.47, 6.6], [-1.22, 3.24, 6.75], [-5.0, 4.9, 7.02], [-5.1, 1.58, 7.05], [-4.19, 6.81, 7.1], [-1.77, 5.32, 7.91], [-2.51, 3.36, 8.33], [-2.5, 7.16, 8.35], [-3.76, 1.67, 8.67], [-4.29, 4.51, 8.78], [-1.22, 1.63, 8.78], [-3.78, 6.79, 10.15], [-1.81, 3.94, 10.2], [-1.26, 6.7, 10.29], [-5.02, 1.24, 10.46], [-5.06, 5.04, 10.61], [-4.33, 3.07, 11.06], [-1.82, 1.58, 11.5], [-2.52, 6.87, 12.01], [-2.52, 3.38, 12.14], [-3.78, 5.2, 12.28], [-4.34, 0.69, 12.36], [-1.26, 5.09, 12.39], [-3.78, 3.04, 13.8], [-1.82, 0.19, 13.83], [-1.26, 2.92, 13.91], [-5.03, 4.74, 14.05], [-5.03, 1.25, 14.18], [-4.34, 6.54, 14.69], [-1.82, 5.05, 15.12], [-2.52, 3.11, 15.63], [-2.52, 6.85, 15.75], [-3.78, 1.43, 15.9], [-4.34, 4.16, 15.97], [-1.26, 1.32, 16.01], [-3.78, 6.51, 17.41], [-1.82, 3.67, 17.45], [-1.26, 6.39, 17.53], [-5.03, 0.98, 17.67], [-5.03, 4.72, 17.8], [-4.34, 2.79, 18.34], [-1.77, 1.31, 18.81], [-2.51, 6.62, 19.33], [-2.56, 3.1, 19.4], [-3.81, 4.96, 19.48], [-4.23, 0.54, 19.7], [-1.29, 4.73, 19.67], [-3.81, 3.12, 21.39], [-1.72, 7.09, 21.16], [-1.26, 2.51, 21.23], [-5.21, 4.63, 21.24], [-5.02, 0.94, 21.62], [-4.26, 6.21, 21.97], [-1.75, 4.75, 22.49], [-2.38, 2.85, 22.88], [-2.49, 6.51, 23.15], [-3.49, 1.15, 23.05], [-3.61, 5.75, 24.64], [-1.07, 7.5, 24.22], [-8.86, 3.31, 6.57], [-6.67, 0.47, 6.6], [-6.25, 3.24, 6.75], [-10.04, 4.9, 7.02], [-0.06, 1.58, 7.05], [-9.23, 6.81, 7.1], [-6.81, 5.32, 7.91], [-7.55, 3.36, 8.33], [-7.53, 7.16, 8.35], [-8.8, 1.67, 8.67], [-9.32, 4.51, 8.78], [-6.26, 1.63, 8.78], [-8.82, 6.79, 10.15], [-6.85, 3.94, 10.2], [-6.3, 6.7, 10.29], [-10.05, 1.24, 10.46], [-0.02, 5.04, 10.61], [-9.37, 3.07, 11.06], [-6.86, 1.58, 11.5], [-7.55, 6.87, 12.01], [-7.55, 3.38, 12.14], [-8.81, 5.2, 12.28], [-9.38, 0.69, 12.36], [-6.29, 5.09, 12.39], [-8.81, 3.04, 13.8], [-6.86, 0.19, 13.83], [-6.29, 2.92, 13.91], [-10.07, 4.74, 14.05], [-10.07, 1.25, 14.18], [-9.38, 6.54, 14.69], [-6.86, 5.05, 15.12], [-7.55, 3.11, 15.63], [-7.55, 6.85, 15.75], [-8.81, 1.43, 15.9], [-9.38, 4.16, 15.97], [-6.29, 1.32, 16.01], [-8.81, 6.51, 17.41], [-6.86, 3.67, 17.45], [-6.29, 6.39, 17.53], [-10.07, 0.98, 17.67], [-10.07, 4.72, 17.8], [-9.37, 2.76, 18.26], [-6.84, 1.26, 18.73], [-7.54, 6.55, 19.23], [-7.56, 3.03, 19.34], [-8.81, 4.9, 19.47], [-9.3, 0.41, 19.55], [-6.33, 4.76, 19.58], [-8.83, 2.73, 20.91], [-6.67, 6.97, 21.02], [-6.28, 2.62, 21.15], [-10.05, 4.4, 21.36], [-10.01, 0.89, 21.32], [-9.27, 6.19, 21.76], [-6.7, 4.77, 22.6], [-7.62, 2.79, 22.86], [-7.67, 6.62, 22.95], [-8.8, 1.11, 22.9], [-9.41, 3.7, 23.13], [-6.28, 0.9, 23.33], [-2.11, 3.22, 44.64], [-3.09, 1.01, 43.63], [-2.98, 4.45, 43.39], [-1.5, 5.94, 43.48], [-3.94, 5.83, 42.2], [-2.25, 3.4, 41.83], [-1.35, 5.72, 40.52], [-4.69, 6.91, 40.57], [-3.0, 0.86, 40.57], [-2.17, 3.28, 39.1], [-3.85, 5.7, 39.1], [-3.01, 0.87, 37.65], [-3.01, 4.49, 37.65], [-1.33, 5.7, 37.65], [-3.85, 5.7, 36.2], [-2.17, 3.28, 36.2], [-1.33, 5.7, 34.74], [-4.69, 6.9, 34.74], [-3.01, 0.87, 34.74], [-2.17, 3.28, 33.29], [-3.85, 5.7, 33.29], [-3.01, 0.87, 31.83], [-3.01, 4.49, 31.83], [-1.33, 5.7, 31.83], [-3.85, 5.7, 30.38], [-2.17, 3.28, 30.38], [-1.31, 5.68, 28.91], [-4.69, 6.89, 28.94], [-3.03, 0.87, 28.93], [-2.24, 3.28, 27.56], [-3.85, 5.67, 27.5], [-3.02, 0.92, 26.11], [-2.97, 4.47, 26.07], [-1.2, 5.54, 26.21], [-2.13, 3.12, 24.79], [-5.47, 0.81, 44.64], [-6.45, 5.84, 43.63], [-6.34, 2.03, 43.39], [-4.86, 3.52, 43.48], [-7.3, 3.41, 42.2], [-5.61, 0.99, 41.83], [-4.71, 3.31, 40.52], [-8.05, 4.5, 40.57], [-6.36, 5.68, 40.57], [-5.53, 0.87, 39.1], [-7.21, 3.28, 39.1], [-6.37, 5.7, 37.65], [-6.37, 2.08, 37.65], [-4.69, 3.28, 37.65], [-7.21, 3.28, 36.2], [-5.53, 0.87, 36.2], [-4.69, 3.28, 34.74], [-8.05, 4.49, 34.74], [-6.37, 5.7, 34.74], [-5.53, 0.87, 33.29], [-7.21, 3.28, 33.29], [-6.37, 5.7, 31.83], [-6.37, 2.08, 31.83], [-4.69, 3.28, 31.83], [-7.21, 3.28, 30.38], [-5.53, 0.87, 30.38], [-4.67, 3.3, 28.98], [-8.06, 4.5, 28.93], [-6.36, 5.71, 28.95], [-5.53, 0.73, 27.31], [-7.12, 3.32, 27.57], [-6.29, 5.54, 26.06], [-6.44, 2.09, 26.14], [-4.68, 3.2, 26.09], [-7.19, 3.23, 24.74], [-8.83, 5.63, 44.64], [-9.8, 3.42, 43.63], [-9.69, 6.86, 43.39], [-8.22, 1.11, 43.48], [-0.58, 1.0, 42.2], [-8.97, 5.81, 41.83], [-8.07, 0.89, 40.52], [-1.34, 2.08, 40.57], [-9.72, 3.27, 40.57], [-8.89, 5.7, 39.1], [-0.49, 0.87, 39.1], [-9.73, 3.28, 37.65], [-9.73, 6.9, 37.65], [-8.05, 0.87, 37.65], [-0.49, 0.87, 36.2], [-8.89, 5.7, 36.2], [-8.05, 0.87, 34.74], [-1.33, 2.08, 34.74], [-9.73, 3.28, 34.74], [-8.89, 5.7, 33.29], [-0.49, 0.87, 33.29], [-9.73, 3.28, 31.83], [-9.73, 6.9, 31.83], [-8.05, 0.87, 31.83], [-0.49, 0.87, 30.38], [-8.89, 5.7, 30.38], [-8.09, 0.85, 28.91], [-1.32, 2.08, 28.91], [-9.72, 3.26, 28.91], [-8.82, 5.72, 27.45], [-0.58, 0.9, 27.33], [-9.7, 3.38, 25.85], [-9.76, 6.91, 25.9], [-8.17, 1.01, 26.16], [-8.48, 5.98, 24.64]], "largest_force_eV_per_A": 0.058}, "notes_on_the_results": {"warnings": ["BaSnO₃'s bare levels, and so the dipole, are those of its partly filled plane, and may be far from a real surface's. So may the line-up, where the crystals hardly bond.", "The joined cell has rearranged, moving an atom of O in HfO₂ by 2.5 Å and an atom of O in BaSnO₃ by 2.9 Å, and another search could end elsewhere.", "The crystals have begun to react or mix, and the values include that. These atoms have lost at least half of their shortest bonds to their own crystal, and are bonded to the other: 2 O of HfO₂ (from Hf to Sn)."]}, "run_times": ["structure search with the learned potential PET-MAD and D3 (225 atoms): 853 s on 16 vCPUs (AMD EPYC).", "r²SCAN+rVV10 potentials and edges of a bulk crystal in our DFT code, 2 runs (5 to 12 atoms): 8 to 10 s each on 16 vCPUs (AMD EPYC, Intel Xeon).", "HSE06 band edges of a bulk crystal in our DFT code, 2 runs (5 to 12 atoms): 6 to 11 s each on 16 vCPUs (AMD EPYC).", "r²SCAN+rVV10 relaxation of a slab in our DFT code, 5 runs (105 to 225 atoms): 54 to 1,919 s each on 16 vCPUs (AMD EPYC, Intel Xeon).", "r²SCAN+rVV10 single point of a slab in our DFT code, 5 runs (105 to 225 atoms): 47 to 618 s each on 16 vCPUs (AMD EPYC)."]}